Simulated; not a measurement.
{"formula": "Fr4ZnP2", "space_group": "R-3m", "property": "band gap", "method": {"name": "HSE06, without phonons or spin–orbit coupling, but for the values that name the coupling", "program": "dft", "known_error": "In our tests on 150 semiconductors to which it gave 1 to 4 eV, HSE06 missed the measured gap by 0.3 eV on average, and was up to about 1 eV too narrow in ionic ones."}, "notes": ["The change that spin–orbit coupling makes to the gap is from HSE06 made self-consistent with it.", "Coordinates of k are in the reciprocal axes of the conventional cell.", "The remaining notes are on the crystal's structure and ground state.", "Nearly all the compounds of Fr from which the hull is built are copies of like elements' compounds, so a missing competing phase is likelier than usual."], "structure": {"cell": {"a": 6.212, "c": 27.488}, "sites": [["Fr", "6c", 0, 0, 0.2095], ["Fr", "6c", 0, 0, 0.3747], ["Zn", "3a", 0, 0, 0], ["P", "6c", 0, 0, 0.0799]], "relaxed_in": "r²SCAN+rVV10", "starting_structure": "a guess, made by putting other elements into another crystal's structure, with its cell estimated from like compounds, by learned potentials and a fit to DFT's volumes"}, "values": {"band_gap_eV": 1.02, "gap_type": "indirect", "valence_top_at": "zone-boundary point k = (0.5, 0, 0.5)", "conduction_bottom_at": "Γ", "least_direct_gap_eV": 1.41, "least_direct_gap_at": "Γ", "band_gap_with_spin_orbit_eV": 1.02, "least_direct_gap_with_spin_orbit_eV": 1.34}, "ground_state": {"method": "r²SCAN+rVV10", "program": "dft", "energy_above_hull_meV_per_atom": 0, "band_gap_eV": 0.63, "band_gap_with_spin_orbit_eV": 0.63, "magnetic_order": "none"}, "run_times": {"this_property": ["HSE06 single point with band energies, 2 runs (7 atoms): 17 s (16 k-points, bands at 1 k-point) and 28 s (49 k-points, bands at 2 k-points) on 16 vCPUs (Intel Xeon).", "HSE06+SOC single point with band energies (7 atoms, 16 k-points, bands at 1 k-point): 6.4 min on 32 vCPUs (Intel Xeon).", "Together these used 3.6 vCPU-hours."]}}